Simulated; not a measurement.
{"formula": "AgS", "space_group": "P6_3/mmc", "property": "orbital make-up of the electronic states", "method": {"name": "r²SCAN, with Löwdin's projections of the states", "program": "our DFT code", "known_error": "In our tests on 61 crystals, our DFT code and VASP agreed within 0.05 eV on a centre and 1 point on a share nine times in ten, but another choice of orbitals often changes a share by 10 to 60% of itself, and typically moves a centre by 0.1 eV, or by 0.3 for an early metal's d and 0.7 for a metal's p."}, "notes": ["Our DFT code projects the states on free atoms' orbitals, made orthogonal by Löwdin's method, and our own script averages over energy, so counts and shares are approximate.", "A shell's centre is the mean energy of the middle 80% of its filled states, over all its element's atoms, and its marks are the means around their 10% and 90% points. Its count includes its share of the bonds, so a formally empty shell has one too.", "Energies are from the Fermi level, and states are counted down to −12 eV, or −17 for S 3p. A shell may have gaps between its marks, so its centre is a mean and needn't be a level. Weight in a distant band can pull a mark far out, and the centre too.", "Densities of states are of both spins, and are converged to about 5%, except beside narrow peaks and in dips. Those at the Fermi level are averaged over about 0.1 eV, so beside a steep edge they take in its tail.", "The rest of the states lies in shells that aren't named, such as most elements' outer s, or in no orbital, as between the atoms. Most metals' empty p shells aren't projected on, so their neighbours' counts and shares take in part of that weight."], "values": {"filled_shells": {"Ag 4d": {"electrons_per_atom": 9.8, "centre_eV": -3.77, "lower_mark_eV": -5.3, "upper_mark_eV": -2.0}, "S 3p": {"electrons_per_atom": 4.6, "centre_eV": -3.74, "lower_mark_eV": -6.2, "upper_mark_eV": -0.6}}, "states_at_the_fermi_level_per_eV_per_atom": 0.31, "mean_states_per_eV_per_atom_in_ranges_from_the_fermi_level": {"−1.5 to 0 eV": 0.59, "−0.3 to 0 eV": 0.36, "0 to 0.3 eV": 0.28, "0 to 1.5 eV": 0.11}, "shares_at_the_fermi_level_percent": {"S 3p": 68, "Ag 4d": 26, "the rest": 6}, "states_at_the_fermi_level_per_eV_per_atom_of_its_element": {"Ag 4d": 0.16, "S 3p": 0.41}}, "structure": {"cell": {"a": 4.169, "c": 17.628}, "sites": [["Ag", "2c", "1/3", "2/3", 0.25], ["Ag", "4f", "1/3", "2/3", 0.6041], ["S", "2d", "1/3", "2/3", 0.75], ["S", "4e", 0, 0, 0.0585]], "relaxed_in": "r²SCAN", "starting_structure": "a guess, made by putting other elements into another crystal's structure, and relaxing or resizing it with learned potentials"}, "ground_state": {"method": "r²SCAN", "program": "our DFT code", "energy_above_hull_meV_per_atom": 40, "magnetic_order": "none"}, "notes_on_the_results": {"notes": ["Within 1.5 eV of the Fermi level the density of states, per eV and atom and averaged over about 0.1 eV, is highest (0.90) at −0.55 eV. Unaveraged, it is under 0.002, as in a gap or a very light band, from about +0.93 to +1.13 eV."]}, "run_times": {"this_property": ["Our DFT code, r²SCAN single point with density of states (12 atoms, 300 k-points, 1,296-point k-mesh for the density of states): 22 s on 16 vCPUs (Intel Xeon)."]}}